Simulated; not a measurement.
{"formula": "Pb3Zn3V2PoO14", "space_group": "P321", "property": "Bader charges", "method": {"name": "r²SCAN, with Bader's analysis of the density", "program": "our DFT code", "known_error": "In our tests on over 100 crystals, our DFT code's and VASP's mean charges of an element differed by 0.01 e in the median, and by about 0.3 e at most, in perchlorates, where our DFT code's match a calculation with all the electrons."}, "notes": ["Sites are numbered by element in the order of the structure's list, and are given only where an element's atoms differ by 0.05 e or more.", "A Bader charge is not an oxidation state: in a salt it's usually smaller, and in an alloy it also counts how the atoms share the space.", "Our own script averages the atoms' charges, and gives any maximum of the density on a bond between two like atoms of a non-metal or metalloid to those atoms.", "The values leave out spin–orbit coupling.", "The remaining notes are on the crystal's structure and ground state.", "Nearly all the compounds of Po from which the hull is built are copies of like elements' compounds, so a missing competing phase is likelier than usual.", "In our tests on thirteen oxides of pentavalent V, the gap in r²SCAN was from 13% narrower than the measured one to 30% wider, and more often wider."], "values": {"mean_charges_e": {"Pb": 1.49, "Zn": 1.37, "V": 2.23, "Po": 3.0, "O": -1.15}, "charges_of_unlike_sites_e": {"O1": -1.07, "O2": -1.18, "O3": -1.14}, "mean_basin_volumes_Å3": {"Pb": 23.1, "Zn": 10.2, "V": 7.6, "Po": 11.7, "O": 15.2}}, "structure": {"cell": {"a": 8.648, "c": 5.235}, "sites": [["Pb", "3e", 0.4019, 0, 0], ["Zn", "3f", 0.7535, 0, 0.5], ["V", "2d", "1/3", "2/3", 0.5565], ["Po", "1a", 0, 0, 0], ["O", "2d", "1/3", "2/3", 0.236], ["O", "6g", 0.0867, 0.2214, 0.2249], ["O", "6g", 0.1804, 0.7192, 0.6809]], "relaxed_in": "r²SCAN", "starting_structure": "a guess, made by putting other elements into another crystal's structure, with its cell estimated from like compounds, by learned potentials and a fit to DFT's volumes"}, "ground_state": {"method": "r²SCAN", "program": "our DFT code", "energy_above_hull_meV_per_atom": 11, "magnetic_order": "none"}, "run_times": {"this_property": ["Our DFT code, r²SCAN single point with Bader charges (23 atoms, 144 k-points): 94 s on 4 vCPUs (Intel Xeon)."]}}